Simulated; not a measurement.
{"subject": "Segregation of P to the Σ9 (221)[1-10] symmetric tilt boundary of Mo (bcc)", "series": ["Guests at the Σ9 (221)[1-10] symmetric tilt boundary of Mo (bcc), in which the guest changes", "P at the grain boundaries of Mo (bcc), in which the boundary changes", "P at the Σ9 (221)[1-10] symmetric tilt boundary of bcc metals, in which the host changes"], "method": "Plane-wave PAW r²SCAN, at a cutoff of 450 eV, with no spin–orbit coupling, zero-point energy or entropy. The periodic cell has 144 sites and one guest for every 0.89 nm² of the boundary, 9.5 Å from its images. Its size is fixed, and its second boundary, whose atoms are held, is 12.9 Å away. The learned potential PET-MAD proposed forms at the boundary from 78 starts. r²SCAN relaxed 7 of those forms, mostly the likeliest to be lowest. The perfect crystal, in a cell of 128 sites, was searched likewise. The starts had the guest both on sites and in holes, and an atom that it replaces goes to the perfect crystal. A guest beside a vacancy wasn't tried, and a large one may lie lower there. Relaxations ran to 0.015 eV/Å, looser than the program's default, on 4 k-points with a Gaussian smearing of 0.25 eV. Each energy is a single point on 26 k-points, at a smearing of 0.15 eV, with a search for lower electronic states, extrapolated to no smearing. In those the program solves a few k-points and interpolates to the rest, which isn't its default, and the search's trials take a coarser mesh. The other cells' meshes are about as dense. The other methods are such single points on r²SCAN's lowest structures, scaled to their own volume of Mo: PBEsol (300 eV, lengths × 0.9932) and RPBE (300 eV, lengths × 1.008). Neighbours are an element's atoms up to 1.25 times as far as its nearest. A segregation energy is a form's energy less that of the guest's lowest form in the perfect crystal, so a negative one means that the boundary binds it. Whether the guest would dissolve or precipitate isn't tested.", "known_errors": "In our tests on 14 cases in metals, twice the area moved the lowest segregation energy by 0.04 eV on average (6% of the mean size, and at most 0.20 eV), and the change in the work of separation by 0.05 eV on average (5% of the mean size, and at most 0.39 eV). Harder searches on other potentials found a form over 0.05 eV lower, in the bulk or at the boundary, in none of 40 random cases, and on the faces in 1 of 40.", "lab_check": "This sort missed its lab check, of segregation energies in metals. Differences between guests' enthalpies in one metal were off by 0.43 eV, or 139% of their measured size. The median of three of our higher-energy boundaries stood for a polycrystal. Ours is the lowest site's energy at 0 K, while a measurement is made hot, and averages over many sites.", "clean_boundary": {"method": "r²SCAN", "crystal": "bcc", "sigma": 9, "disorientation_deg": 38.94, "energy_J_m2": 2.258, "excess_volume_A": 0.25, "work_of_separation_J_m2": 4.32, "roomiest_hole_radius_A": 2.11, "roomiest_hole_radius_in_the_bulk_A": 1.76, "repeat_in_coincidence_cells": 1, "found_by": "A search of 2,427 trials on interatomic potentials, ranked by the learned PET-MAD, varied the grains' slide, the boundary's number of atoms and its repeat, at the crystal's composition. r²SCAN relaxed the lowest candidates, and this is the lowest of those that ended soundly, or the simplest that ties with it. Another form lies within 3% of its energy."}, "in_the_perfect_crystal": [{"form": "in place of Mo", "r²SCAN": {"site_without_the_guest": {"neighbours": "14 Mo at a mean 2.91 Å", "Voronoi_volume_A3": 15.6}, "guest_to_neighbours_A": {"Mo": [2.72, 2.72, 2.72, 2.72, 2.72, 2.72, 2.72, 2.72, 3.14, 3.14, 3.14, 3.14, 3.14, 3.14]}, "guest_Voronoi_volume_A3": 15.5, "largest_move_of_the_host_A": 0.01, "guest_Bader_charge_e": -1.04}}], "at_the_boundary": [{"form": "in place of Mo, 0.5 Å from the plane (the tightest site)", "such_places_per_nm2": 3.36, "r²SCAN": {"site_without_the_guest": {"neighbours": "10 Mo at a mean 2.74 Å", "Voronoi_volume_A3": 14.9}, "guest_to_neighbours_A": {"Mo": [2.35, 2.42, 2.46, 2.61, 2.72, 2.73, 2.84, 2.84, 2.84, 2.84]}, "guest_Voronoi_volume_A3": 13.9, "largest_move_of_the_host_A": 0.11, "guest_Bader_charge_e": -1.14, "segregation_energy_eV": -2.27}}, {"form": "interstitial, 0.8 Å from the plane", "such_places_per_nm2": 3.36, "r²SCAN": {"nearest_site_of_the_clean_cell_A": 1.81, "guest_to_neighbours_A": {"Mo": [2.28, 2.36, 2.41, 2.67, 2.67, 2.67, 2.76, 2.76, 2.81, 2.81]}, "guest_Voronoi_volume_A3": 13.2, "largest_move_of_the_host_A": 0.47, "guest_Bader_charge_e": -1.12, "segregation_energy_eV": -2.26}}, {"form": "in place of Mo, 1.8 Å from the plane", "such_places_per_nm2": 3.36, "r²SCAN": {"site_without_the_guest": {"neighbours": "7 Mo at a mean 2.68 Å", "Voronoi_volume_A3": 16.2}, "guest_off_that_site_A": 0.45, "guest_to_neighbours_A": {"Mo": [2.34, 2.41, 2.42, 2.65, 2.66, 2.79, 2.79, 2.83, 2.84]}, "guest_Voronoi_volume_A3": 14.2, "largest_move_of_the_host_A": 0.44, "guest_Bader_charge_e": -1.09, "segregation_energy_eV": -1.71}}, {"form": "near a site of Mo, whose atom it has pushed into a hole, 1.9 Å from the plane", "such_places_per_nm2": 3.36, "r²SCAN": {"site_without_the_guest": {"neighbours": "13 Mo at a mean 3.01 Å", "Voronoi_volume_A3": 18.6}, "guest_off_that_site_A": 0.93, "guest_to_neighbours_A": {"Mo": [2.27, 2.35, 2.38, 2.65, 2.65, 2.75, 2.76]}, "guest_Voronoi_volume_A3": 13.6, "largest_move_of_the_host_but_for_the_pushed_atom_A": 0.23, "guest_Bader_charge_e": -1.08, "segregation_energy_eV": -1.67}}, {"form": "interstitial, 0.4 Å from the plane", "such_places_per_nm2": 3.36, "r²SCAN": {"nearest_site_of_the_clean_cell_A": 1.69, "guest_to_neighbours_A": {"Mo": [2.25, 2.33, 2.34, 2.61, 2.61, 2.68, 2.68, 2.71, 2.71]}, "guest_Voronoi_volume_A3": 13.0, "largest_move_of_the_host_A": 0.56, "guest_Bader_charge_e": -1.11, "segregation_energy_eV": -1.61}}, {"form": "in place of Mo, 0.8 Å from the plane", "such_places_per_nm2": 3.36, "r²SCAN": {"site_without_the_guest": {"neighbours": "11 Mo at a mean 2.83 Å", "Voronoi_volume_A3": 16.2}, "guest_to_neighbours_A": {"Mo": [2.47, 2.49, 2.6, 2.71, 2.72, 2.82, 2.85, 2.92, 2.92, 3.09, 3.09]}, "guest_Voronoi_volume_A3": 15.6, "largest_move_of_the_host_A": 0.14, "guest_Bader_charge_e": -1.12, "segregation_energy_eV": -1.33}}, {"form": "in place of Mo, 1.0 Å from the plane (the roomiest site)", "such_places_per_nm2": 3.36, "r²SCAN": {"site_without_the_guest": {"neighbours": "13 Mo at a mean 3.01 Å", "Voronoi_volume_A3": 18.6}, "guest_off_that_site_A": 0.49, "guest_to_neighbours_A": {"Mo": [2.55, 2.57, 2.68, 2.68, 2.73, 2.73, 2.97, 2.98, 2.98, 3.18]}, "guest_Voronoi_volume_A3": 17.9, "largest_move_of_the_host_A": 0.16, "guest_Bader_charge_e": -0.97, "segregation_energy_eV": -0.31}}], "lowest_form": {"segregation_energy_eV": {"r²SCAN": -2.27, "PBEsol": -2.01, "RPBE": -2.05}, "agreement": "The methods agree on the sign. In r²SCAN, PBEsol and RPBE the boundary binds the guest. They span 0.26 eV, or 11% of the largest."}, "cohesion": {"method": "The cell is parted at the weakest cut that was found for the clean boundary (others may be as weak) by 13 Å of vacuum, with a dipole correction, and relaxed. The change in the work of separation is the guest's energy on the faces less that in its lowest form at the boundary (Rice and Wang's measure), so a positive one strengthens it and a negative one embrittles it. This is ideal brittle parting, with no plasticity, and it matters only as far as the guest gathers there. r²SCAN relaxed 3 of the potential's forms on the faces. Some places that would also draw an added Mo atom out of the perfect crystal aren't counted for an added guest.", "lab_check": "This sort passed its lab check, of the sign of a guest's effect on cohesion in metals. Most of those measurements are loose, and the size of the change is unchecked.", "with_the_guest_in_its_lowest_form_on_or_just_under_either_face": {"form": "in place of Mo, in the outermost plane of a face", "r²SCAN": {"site_without_the_guest": {"neighbours": "6 Mo at a mean 2.73 Å"}, "guest_to_neighbours_A": {"Mo": [2.45, 2.64, 2.64, 2.67, 2.9, 2.92, 2.92]}, "largest_move_of_the_host_A": 0.12, "guest_Bader_charge_e": -0.97, "change_in_work_function_eV": 0.16, "segregation_energy_eV": -2.8}, "change_in_work_of_separation_eV_per_guest": {"r²SCAN": -0.53, "PBEsol": -0.53, "RPBE": -0.55}, "at_this_coverage": {"r²SCAN": {"J_m2": -0.1, "percent_of_the_clean_work": -2.2}}, "agreement": "The methods agree on the sign. In r²SCAN, PBEsol and RPBE it lowers the work of separation of the boundary. They span 0.02 eV, or 4% of the largest."}, "with_the_guest_left_where_that_cut_finds_it": "the same form"}, "structure": {"about": "The lowest form at the boundary, relaxed in r²SCAN, in Å, from the guest outwards. The boundary is normal to z.", "cell": [[6.684, 6.684, 0.0], [-6.684, 6.684, 0.0], [0.0, 0.0, 25.712]], "atoms": "P 0.00 0.00 0.00; Mo 0.00 0.75 -2.23; Mo 0.00 0.94 2.22; Mo 0.00 -2.12 1.26; Mo 0.00 -2.27 -1.30; Mo -2.17 1.64 0.03; Mo 2.18 1.64 0.03; Mo -2.20 -0.61 1.69; Mo -2.20 -0.83 -1.59; Mo 2.20 -0.61 1.69; Mo 2.21 -0.83 -1.59; Mo 0.00 3.17 0.43; Mo 0.00 -1.33 3.83; Mo 0.00 -1.51 -3.79; Mo -2.22 2.20 -2.72; Mo 2.22 2.20 -2.72; Mo -2.27 -3.55 0.40; Mo 2.28 -3.55 0.40; Mo -2.22 2.39 2.71; Mo 2.22 2.39 2.71; Mo -4.45 0.13 -0.01; Mo 4.46 0.13 -0.01; Mo -2.21 -0.04 -4.28; Mo 2.21 -0.04 -4.28; Mo -2.23 -2.80 3.26; Mo 2.23 -2.80 3.26; Mo -2.21 0.17 4.32; Mo 2.22 0.17 4.32; Mo 0.00 3.68 -3.21; Mo -2.21 -2.99 -3.22; Mo 2.22 -2.99 -3.22; Mo 0.00 -5.03 0.02; Mo 0.00 1.46 -4.83; Mo 0.00 3.87 3.27; Mo 0.00 -4.30 2.71; Mo -2.24 4.37 -1.31; Mo -4.46 0.78 -2.33; Mo 2.25 4.37 -1.31; Mo 4.46 0.78 -2.33; Mo -4.47 -2.12 1.26; Mo 4.47 -2.12 1.26; Mo -4.46 0.96 2.30; Mo 4.46 0.95 2.30; Mo 0.00 1.66 4.85; Mo 0.00 -4.48 -2.72; Mo -4.44 -1.33 3.82; Mo 4.44 -1.33 3.82; Mo -4.44 -1.52 -3.78; Mo 4.45 -1.52 -3.78; Mo 0.00 5.83 -1.61; Mo 0.00 6.07 1.73; Mo 0.00 -3.54 5.38; Mo 0.00 -0.78 -6.39; Mo 0.00 -0.56 6.43; Mo -2.22 2.93 -5.35; Mo 2.23 2.93 -5.35; Mo 0.00 -3.75 -5.36; Mo -2.23 3.15 5.38; Mo 2.23 3.15 5.38; Mo 2.23 -2.05 5.90; Mo -2.23 -2.05 5.90; Mo -2.22 -2.26 -5.87; Mo 2.23 -2.26 -5.87; Mo -4.45 1.46 -4.84; Mo 4.46 1.46 -4.84; Mo -4.45 1.67 4.84; Mo 4.46 1.67 4.84; Mo -2.23 0.71 -6.93; Mo 2.23 0.71 -6.93; Mo 0.00 4.43 -5.87; Mo -2.23 0.93 6.96; Mo 2.23 0.93 6.96; Mo 0.00 4.63 5.89; Mo 0.00 2.19 -7.45; Mo -4.45 -0.78 -6.39; Mo 0.00 -6.52 4.33; Mo 4.45 -0.78 -6.39; Mo -4.45 -0.56 6.43; Mo 4.45 -0.56 6.43; Mo 0.00 2.42 7.48; Mo 0.00 6.64 -4.29; Mo 0.00 -2.78 8.00; Mo 0.00 -3.00 -7.99; Mo -2.23 -4.26 7.48; Mo 2.23 -4.26 7.48; Mo -2.22 -1.51 -8.50; Mo 2.23 -1.51 -8.50; Mo -2.22 -1.28 8.54; Mo 2.23 -1.28 8.54; Mo -4.45 2.20 -7.46; Mo 4.46 2.20 -7.46; Mo 0.00 -0.01 -9.01; Mo 0.00 -5.76 6.96; Mo 0.00 0.20 9.05; Mo -2.22 3.68 -7.98; Mo 2.23 3.68 -7.98; Mo 0.00 -5.97 -6.93; Mo -2.22 3.90 7.99; Mo 2.23 3.90 7.99; Mo -2.22 1.46 -9.57; Mo 2.23 1.46 -9.57; Mo 0.00 5.17 -8.50; Mo -2.23 1.68 9.62; Mo 2.23 1.68 9.62; Mo -4.45 -0.01 -9.01; Mo 4.46 -0.01 -9.01; Mo -4.45 0.19 9.06; Mo 4.46 0.20 9.06; Mo 0.00 5.40 8.54; Mo 0.00 2.94 -10.13; Mo 0.00 3.16 10.10; Mo 0.00 -2.09 10.52; Mo 0.00 -2.30 -10.54; Mo 0.00 -5.01 9.62; Mo 0.00 -5.23 -9.57; Mo 2.23 -3.52 10.10; Mo -2.23 -3.52 10.10; Mo -2.23 -3.75 -10.13; Mo 2.23 -3.75 -10.13; Mo -2.22 -0.73 -11.10; Mo 2.23 -0.73 -11.10; Mo -2.22 -0.48 11.24; Mo 2.23 -0.48 11.24; Mo 0.00 1.00 11.54; Mo -4.45 -2.09 10.52; Mo 4.46 -2.09 10.52; Mo 0.00 0.78 -11.60; Mo -2.22 4.39 -10.54; Mo 2.23 4.39 -10.54; Mo -4.45 1.00 11.54; Mo 4.46 1.00 11.54; Mo -4.45 0.78 -11.60; Mo 4.46 0.78 -11.60; Mo 0.00 5.95 -11.10; Mo -2.22 2.19 -12.42; Mo 2.23 2.19 -12.42; Mo 0.00 6.21 11.24; Mo 0.00 -1.47 12.85; Mo 0.00 -4.50 -12.42; Mo 0.00 3.70 -12.84; Mo -2.22 -2.99 -12.84; Mo 2.23 -2.99 -12.84; Mo -4.45 -1.47 12.85; Mo 4.46 -1.47 12.85"}, "run_times": ["relaxations with the learned potential PET-MAD, which propose the guest's sites, 3 runs (128 to 144 atoms): 111 to 276 s each on 16 vCPUs (AMD EPYC).", "r²SCAN relaxation, 15 runs (128 to 145 atoms): 177 to 2,114 s each on 8 vCPUs (AMD EPYC, AMD EPYC 9755, Intel Xeon).", "r²SCAN single point, with a search for lower electronic states, in the DFT code, 10 runs (128 to 145 atoms): 340 to 2,315 s each on 16 vCPUs (AMD EPYC, Intel Xeon).", "r²SCAN single point, with a search for lower electronic states, in the DFT code, 2 runs (128 to 144 atoms): 34 to 61 s each on one H200.", "PBEsol stresses of the perfect crystal, for its lattice, in the DFT code (1 atoms): 5 s on 16 vCPUs (AMD EPYC).", "PBEsol single point, with a search for lower electronic states, in the DFT code, 3 runs (128 to 144 atoms): 23 to 28 s each on one H200.", "PBEsol single point, with a search for lower electronic states, in the DFT code, 3 runs (128 to 144 atoms): 144 to 1,211 s each on 16 vCPUs (AMD EPYC, Intel Xeon).", "RPBE stresses of the perfect crystal, for its lattice, in the DFT code (1 atoms): 4 s on 16 vCPUs (AMD EPYC).", "RPBE single point, with a search for lower electronic states, in the DFT code, 3 runs (128 to 144 atoms): 16 to 29 s each on one H200.", "RPBE single point, with a search for lower electronic states, in the DFT code, 3 runs (128 to 144 atoms): 100 to 591 s each on 16 vCPUs (AMD EPYC, Intel Xeon).", "r²SCAN relaxation, in which at least one calculation stopped for want of memory: 480 s on 8 vCPUs (AMD EPYC).", "r²SCAN relaxation (144 atoms): 19 s on one H200.", "r²SCAN relaxation, 4 runs (144 to 145 atoms): 346 to 461 s each on 16 vCPUs (AMD EPYC, Intel Xeon)."]}